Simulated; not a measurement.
{"formula": "Hf4MnPd15", "space_group": "P4/mmm", "property": "plasma frequency and Fermi velocity", "method": {"name": "r²SCAN", "program": "The DFT code and BoltzTraP2 26.3.1", "known_error": "In our tests on 28 metals, its plasma frequencies missed the measured ones by 13% in the median and were mostly too high, most of all in the magnets Fe and FeSn, at 1.7 and 2.6 times the measured."}, "notes": ["BoltzTraP2 interpolated the bands from 200 irreducible k-points. The sums over the Fermi surface are at 300 K, without spin–orbit coupling. The plasma frequency is Drude's, unscreened. All electrons are taken to have one mean free path λ, which isn't calculated. Correlations that make electrons heavier are left out.", "These are the figures of the magnetic order that is given, and can change much with that order.", "The remaining notes are on the crystal's structure and ground state.", "r²SCAN can give a metal moments that are too large, or that the real one lacks, and can choose the wrong order."], "caution": "The crystal's structure or ground state is in some doubt; see the notes after the results.", "values": {"plasma_frequency_eV": 3.34, "rms_fermi_velocity_1e5_m_per_s": 6.78, "resistivity_times_mean_free_path_1e-16_ohm_m2": 31.3, "lowest_plasma_frequency_eV": 2.77, "highest_plasma_frequency_eV": 3.59, "resistivity_times_mean_free_path_along_best_axis_1e-16_ohm_m2": 26.4, "resistivity_times_mean_free_path_along_worst_axis_1e-16_ohm_m2": 50.1, "spin_polarisation_of_current_percent": 11}, "structure": {"cell": {"a": 3.971, "c": 19.811}, "sites": [["Hf", "2g", 0, 0, 0.1942], ["Hf", "2g", 0, 0, 0.3985], ["Mn", "1a", 0, 0, 0], ["Pd", "1c", 0.5, 0.5, 0], ["Pd", "2e", 0, 0.5, 0.5], ["Pd", "2h", 0.5, 0.5, 0.2], ["Pd", "2h", 0.5, 0.5, 0.4], ["Pd", "4i", 0, 0.5, 0.0995], ["Pd", "4i", 0, 0.5, 0.2997]], "relaxed_in": "r²SCAN", "starting_structure": "a guess, made by putting other elements into another crystal's structure, and relaxing or resizing it with learned potentials"}, "ground_state": {"method": "r²SCAN", "program": "dft", "energy_above_hull_meV_per_atom": 0, "magnetic_order": "ferromagnetic", "kind_of_order_is_decided_in_this_method": false}, "notes_on_the_results": {"notes": ["The plasma frequency is 3.59 eV in the ab plane and 2.77 along c, with a root mean square of 3.34.", "The resistivity times λ is 26.4 × 10⁻¹⁶ Ω m² in the ab plane and 50.1 along c, with a harmonic mean of 31.3.", "The mean plasma frequency is 2.48 eV for the majority spin and 2.23 eV for the minority spin, which add in squares. In these sums the two spins have 0.09 and 0.06 states per eV and atom, with root-mean-square velocities of 6.45 and 7.27 × 10⁵ m/s. With one relaxation time, the current's spin polarisation is 11%, in favour of the majority spin.", "The remaining notes are on the crystal's structure and ground state.", "The magnetic order is undecided, since the lowest states are too close to rank with confidence."]}, "run_times": {"this_property": ["r²SCAN single point with band energies, 7 runs (20 atoms, 676 k-points, spin-polarised): from 91 s (bands at 44 k-points) to 3.2 min (bands at 200 k-points) on 16 vCPUs (Intel Xeon), summing to 17 min.", "BoltzTraP2, band interpolation and Boltzmann transport, 3 runs (20 atoms, 14 bands): from 12 s (84 irreducible k-points) to 14 s (44 irreducible k-points) on 4 vCPUs (Intel Xeon), summing to 39 s.", "Together these used 4.6 vCPU-hours."]}}